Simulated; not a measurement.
{"material": "Pmc2₁ AlGaN₂(100) [wurtzite (11-20)] on Cm AlGa₃N₄(010) [wurtzite (11-20)]", "family": "junctions of semiconductors and insulators", "design": {"substrate": "AlGa3N4", "film": "AlGaN2", "fit": 1}, "method": "One abrupt interface between two stoichiometric slabs in vacuum, at 0 K, with the film strained to the substrate. Indices are on the axes of each space group's standard setting. Each crystal was relaxed beforehand in r²SCAN+rVV10 in VASP. The learned potential PET-MAD ranked its faces and endings, and with D3 chose the arrangement, and but for magnetic metals and some other magnets set the film's thinning and inner displacements and each slab's far face, which DFT holds as they are. r²SCAN+rVV10 in our DFT code (PAW, 480 eV, dipole correction) relaxed up to 6 Å on each side of the interface, and the same atoms of each slab alone, for up to three pairs of endings. The values are those of the pair with the highest work of separation less the cost of its two cuts, which is the potential's less what the bare slabs gain in DFT. Band edges are those of the unstrained bulk crystals in HSE06, plus any spin–orbit shift from r²SCAN in VASP, lined up by the atoms' potentials in each slab's middle, and followed to the interface along any field there.", "check_against_measurements": {"summary": "The valence offsets were compared with published measurements on 103 pairs, whatever face was measured, and the conduction offsets on 40, many of them derived from measured gaps. They were 0.91 and 0.93 eV off (root mean square). Half of the valence offsets were within 0.38 eV, but 19 missed by over 1 eV, and the worst by 3.9 eV. Sorted afterwards, those with a face that is said to be made neutral by a partly filled plane, or with a warning of a field, did no better than predicting no change, and those with a gap of over 6 eV were about 1.2 eV off. The work and the dipole are unchecked. About a fifth of the library was added after this comparison: most of its magnets, ordered alloys and semimetals, every crystal of over 24 atoms, and those with Pr, Nd or a noble gas.", "properties": {"valence offset": {"bar": "missed, with a mean error in a change of 0.92 eV, against a bar of 0.35 and 1.76 for predicting no change", "least_change_taken_as_resolved": "0.95 eV"}, "conduction offset": {"bar": "missed, with a mean error in a change of 0.70 eV, against a bar of 0.35 and 1.42 for predicting no change", "least_change_taken_as_resolved": "0.95 eV"}}}, "known_limit": "Our DFT code often warns that a k-mesh, which is shifted off Γ, lacks the crystal's symmetry. For 107 bulk crystals with that warning, the HSE06 gaps were within 0.1 eV of VASP's. Its effect on the slabs is untested.", "warnings": ["Under this face, AlGaN₂'s ordered cell has planes with unlike shares of Ga and Al, where a random alloy's are alike. So its bare levels and the values belong to this ordering and ending, and needn't be the alloy's.", "AlGa₃N₄ is a small ordered cell, which stands for a crystal whose mixed atoms are usually disordered. Its gap and band edges may differ from a random one's by a few tenths of an eV.", "AlGaN₂ is a small ordered cell, which stands for a crystal whose mixed atoms are usually disordered. Its gap and band edges may differ from a random one's by a few tenths of an eV.", "Nothing tests how far the two crystals would react in time, or whether this interface could be grown. Other faces, endings or oxygen contents can give very different values."], "substrate": {"formula": "AlGa3N4", "space_group": "Cm", "lattice_lengths_A": [11.642, 3.161, 5.475], "face": "(010)", "cells_in_the_ending": 1, "outer_planes_before_relaxing": "AlGa₃N₄, AlGa₃N₄ at 1.6 Å", "on_the_relaxed_bare_face": "each element's outermost atom lies at a depth of 0.0 Å for N, 0.2 Å for Ga and 0.3 Å for Al", "hse06_gap_eV": 3.73, "r2scan_rvv10_gap_without_spin_orbit_coupling_eV": 2.87, "spin_orbit_coupling_included": true, "bare_ionisation_energy_eV": 6.68, "bare_electron_affinity_eV": 2.95}, "film": {"formula": "AlGaN2", "space_group": "Pmc2_1", "lattice_lengths_A": [3.141, 5.435, 5.088], "face": "(100)", "cells_in_the_ending": 1, "outer_planes_before_relaxing": "Al₂N₂, Ga₂N₂ at 1.6 Å", "on_the_relaxed_bare_face": "each element's outermost atom lies at a depth of 0.0 Å for N, 0.2 Å for Al and 1.5 Å for Ga", "note": "The lattice lengths are the unstrained crystal's, and the bare levels the strained film's.", "hse06_gap_eV": 4.39, "r2scan_rvv10_gap_without_spin_orbit_coupling_eV": 3.55, "spin_orbit_coupling_included": true, "bare_ionisation_energy_eV": 6.72, "bare_electron_affinity_eV": 2.33}, "fit": "2 cells of AlGaN₂(100) on 1 of AlGa₃N₄(010), with [010] along [001], in 56.3 Å² and 192 atoms; the film is strained by +1.0% and +0.7% in the plane and −0.4% along its normal", "values": {"valence_offset_eV": -0.27, "conduction_offset_eV": 0.38, "work_of_separation_J_per_m2": 4.9, "shortest_distance_across_A": 1.88, "interface_dipole_eV": -0.24, "alignment": "straddling (type I), with the lower conduction edge in AlGa₃N₄ and the higher valence edge in AlGa₃N₄"}, "standard_errors": {}, "definitions": {"valence_offset_eV": "The film's valence edge less the substrate's.", "conduction_offset_eV": "The film's conduction edge less the substrate's.", "work_of_separation_J_per_m2": "The energy to part the interface into two relaxed slabs, with the film still strained.", "shortest_distance_across_A": "The shortest distance between an atom of the substrate and one of the film.", "interface_dipole_eV": "How far joining raises the film's levels against the substrate's, from where a common vacuum level puts them."}, "search": ["the learned potential PET-MAD, with D3's dispersion, relaxed 32 placings of 2 pairs of endings, and has a work of separation of 4.90 J/m² for this one", "AlGa₃N₄ ends, before relaxing and in one cell of its face, in AlGa₃N₄, AlGa₃N₄ at 1.6 Å", "AlGaN₂ ends, before relaxing and in one cell of its face, in Al₂N₂, Ga₂N₂ at 1.6 Å", "AlGa₃N₄'s indices are on its ordered cell's axes, and its (010) is the (11-20) face of its parent wurtzite", "AlGaN₂'s indices are on its ordered cell's axes, and its (100) is the (11-20) face of its parent wurtzite"], "other_endings": ["in the same DFT with AlGaN₂ ending in Ga₂N₂, Al₂N₂ at 1.6 Å, which ranks 0.40 J/m² behind: valence offset −0.26 eV, conduction offset +0.39 eV, dipole +0.07 eV and work of separation 4.49 J/m², with a bare ionisation energy of 7.02 eV for AlGaN₂ and N–Al nearest across (its joined cell's furthest atom, of N, moved 0.07 Å)"], "bonding": "shortest distance across 1.88 Å (Al–N, the film's atom first); contacts within 1.17 times their covalent radii and 0.7 Å of both atoms' shortest: Al–N 7.1 per nm² at 1.88–1.89 Å, N–Al 1.8 per nm² at 1.90 Å, N–Ga 5.3 per nm² at 1.95 Å", "structure": {"cell_A": [[5.475, 0.0, 0.0], [0.001, 10.274, 0.0], [0.0, 0.0, 50.4]], "symbols": "Ga Ga Ga Al N N N N Ga Ga Ga Al N N N N Ga Ga Ga Al N N N N Ga Ga Ga Al N N N N Ga Ga Ga Al N N N N Ga Ga Ga Al N N N N Ga Ga Ga Al N N N N Ga Ga Ga Al N N N N Ga Ga Ga Al N N N N Ga Ga Ga Al N N N N Ga Ga Ga Al N N N N Ga Ga Ga Al N N N N Ga Ga N N Al Al N N Ga Ga N N Al Al N N Ga Ga N N Al Al N N Ga Ga N N Al Al N N Ga Ga N N Al Al N N Ga Ga N N Al Al N N Ga Ga N N Al Al N N Ga Ga N N Al Al N N Ga Ga N N Al Al N N Ga Ga N N Al Al N N Ga Ga N N Al Al N N Ga Ga N N Al Al N N", "substrate_atoms": 96, "positions_from_the_learned_potential_A": [[2.54, 5.03, 7.4], [1.08, 2.45, 7.42], [2.56, 10.17, 7.4], [1.09, 7.61, 7.44], [2.76, 3.22, 7.26], [0.88, 0.65, 7.15], [2.71, 8.36, 7.21], [0.9, 5.85, 7.19], [5.45, 0.0, 8.72], [3.67, 7.72, 8.73], [5.46, 5.15, 8.72], [3.66, 2.59, 8.75], [0.04, 8.32, 8.79], [3.65, 5.78, 8.76], [5.44, 3.2, 8.77], [3.65, 0.69, 8.76], [2.73, 5.14, 10.37], [0.92, 2.58, 10.38], [2.74, 0.01, 10.38], [0.92, 7.72, 10.38], [2.78, 3.17, 10.36], [0.9, 0.63, 10.34], [2.71, 8.34, 10.35], [0.91, 5.81, 10.35], [5.48, 10.27, 11.94], [3.65, 7.72, 11.94], [0.01, 5.16, 11.94], [3.65, 2.59, 11.94], [0.04, 8.31, 11.94], [3.65, 5.77, 11.94], [5.44, 3.21, 11.94], [3.66, 0.69, 11.94], [2.74, 5.14, 13.52], [0.91, 2.58, 13.52], [2.75, 0.02, 13.52], [0.92, 7.72, 13.52], [2.78, 3.17, 13.52], [0.91, 0.64, 13.52], [2.7, 8.34, 13.52], [0.92, 5.83, 13.52], [5.48, 10.27, 15.1], [3.65, 7.72, 15.1], [0.01, 5.16, 15.1], [3.65, 2.59, 15.1], [0.04, 8.31, 15.1], [3.65, 5.77, 15.1], [5.44, 3.21, 15.1], [3.66, 0.69, 15.1], [2.74, 5.14, 16.68], [0.91, 2.58, 16.68], [2.75, 0.02, 16.68], [0.92, 7.72, 16.68], [2.78, 3.17, 16.68], [0.91, 0.64, 16.68], [2.7, 8.34, 16.68], [0.92, 5.83, 16.68], [5.48, 10.27, 18.26], [3.65, 7.72, 18.26], [0.01, 5.16, 18.26], [3.65, 2.59, 18.26], [0.04, 8.31, 18.26], [3.65, 5.77, 18.26], [5.44, 3.21, 18.26], [3.66, 0.69, 18.26], [2.74, 5.14, 19.84], [0.92, 2.59, 19.83], [2.75, 0.02, 19.83], [0.92, 7.72, 19.83], [2.78, 3.18, 19.83], [0.92, 0.64, 19.83], [2.7, 8.34, 19.83], [0.92, 5.82, 19.83], [5.48, 0.0, 21.41], [3.66, 7.73, 21.41], [0.01, 5.16, 21.41], [3.66, 2.59, 21.41], [0.04, 8.32, 21.4], [3.65, 5.78, 21.41], [5.44, 3.21, 21.41], [3.66, 0.69, 21.41], [2.74, 5.15, 22.99], [0.92, 2.59, 22.99], [2.75, 0.03, 22.99], [0.92, 7.73, 22.98], [2.78, 3.18, 22.97], [0.91, 0.65, 22.98], [2.7, 8.35, 22.98], [0.92, 5.83, 22.98], [0.0, 0.02, 24.56], [3.65, 7.73, 24.55], [0.01, 5.16, 24.56], [3.65, 2.6, 24.55], [0.04, 8.33, 24.54], [3.64, 5.78, 24.59], [5.45, 3.2, 24.58], [3.64, 0.69, 24.59], [3.83, 7.62, 43.07], [5.3, 5.05, 43.07], [3.62, 5.81, 43.25], [0.03, 3.24, 43.25], [2.71, 5.17, 41.76], [0.95, 7.74, 41.76], [2.7, 3.27, 41.74], [0.96, 5.84, 41.74], [3.66, 7.74, 40.14], [0.0, 5.17, 40.14], [3.61, 5.76, 40.16], [0.05, 3.2, 40.16], [2.73, 5.17, 38.6], [0.93, 7.74, 38.59], [2.7, 3.26, 38.6], [0.96, 5.84, 38.6], [3.65, 7.73, 37.04], [0.01, 5.18, 37.04], [3.62, 5.76, 37.04], [0.03, 3.21, 37.04], [2.74, 5.17, 35.47], [0.92, 7.74, 35.47], [2.7, 3.26, 35.47], [0.97, 5.84, 35.47], [3.65, 7.73, 33.91], [0.01, 5.18, 33.91], [3.62, 5.76, 33.91], [0.03, 3.21, 33.91], [2.74, 5.17, 32.34], [0.92, 7.74, 32.34], [2.7, 3.26, 32.34], [0.97, 5.84, 32.34], [3.65, 7.74, 30.78], [0.01, 5.17, 30.78], [3.63, 5.76, 30.78], [0.04, 3.2, 30.78], [2.74, 5.17, 29.23], [0.93, 7.74, 29.22], [2.7, 3.26, 29.22], [0.97, 5.83, 29.23], [3.65, 7.74, 27.66], [0.01, 5.17, 27.67], [3.63, 5.76, 27.67], [0.04, 3.2, 27.67], [2.74, 5.15, 26.12], [0.93, 7.73, 26.1], [2.71, 3.25, 26.06], [0.97, 5.83, 26.11], [3.83, 2.48, 43.07], [5.3, 10.19, 43.07], [3.62, 0.67, 43.25], [0.03, 8.38, 43.25], [2.71, 0.04, 41.76], [0.95, 2.6, 41.76], [2.7, 8.41, 41.74], [0.96, 0.71, 41.74], [3.66, 2.6, 40.14], [0.0, 0.03, 40.14], [3.61, 0.62, 40.16], [0.05, 8.33, 40.16], [2.73, 0.03, 38.6], [0.92, 2.6, 38.59], [2.7, 8.4, 38.6], [0.96, 0.7, 38.6], [3.65, 2.6, 37.04], [0.01, 0.04, 37.04], [3.62, 0.62, 37.04], [0.04, 8.34, 37.04], [2.74, 0.03, 35.47], [0.92, 2.61, 35.47], [2.7, 8.4, 35.47], [0.97, 0.7, 35.47], [3.65, 2.6, 33.91], [0.01, 0.04, 33.91], [3.62, 0.62, 33.91], [0.04, 8.34, 33.91], [2.74, 0.03, 32.34], [0.92, 2.61, 32.34], [2.7, 8.4, 32.34], [0.97, 0.7, 32.34], [3.66, 2.6, 30.78], [0.01, 0.03, 30.78], [3.63, 0.63, 30.78], [0.04, 8.34, 30.78], [2.74, 0.03, 29.23], [0.93, 2.6, 29.22], [2.7, 8.4, 29.22], [0.97, 0.7, 29.23], [3.65, 2.6, 27.65], [0.01, 0.03, 27.67], [3.63, 0.63, 27.67], [0.04, 8.33, 27.66], [2.74, 0.04, 26.11], [0.93, 2.6, 26.11], [2.7, 8.41, 26.1], [0.97, 0.7, 26.11]], "relaxed_positions_A": [[2.54, 5.03, 7.4], [1.08, 2.45, 7.42], [2.56, 10.17, 7.4], [1.09, 7.61, 7.44], [2.76, 3.22, 7.26], [0.88, 0.65, 7.15], [2.71, 8.36, 7.21], [0.9, 5.85, 7.19], [5.45, 0.0, 8.72], [3.67, 7.72, 8.73], [5.46, 5.15, 8.72], [3.66, 2.59, 8.75], [0.04, 8.32, 8.79], [3.65, 5.78, 8.76], [5.44, 3.2, 8.77], [3.65, 0.69, 8.76], [2.73, 5.14, 10.37], [0.92, 2.58, 10.38], [2.74, 0.01, 10.38], [0.92, 7.72, 10.38], [2.78, 3.17, 10.36], [0.9, 0.63, 10.34], [2.71, 8.34, 10.35], [0.91, 5.81, 10.35], [5.48, 10.27, 11.94], [3.65, 7.72, 11.94], [0.01, 5.16, 11.94], [3.65, 2.59, 11.94], [0.04, 8.31, 11.94], [3.65, 5.77, 11.94], [5.44, 3.21, 11.94], [3.66, 0.69, 11.94], [2.74, 5.14, 13.52], [0.91, 2.58, 13.52], [2.75, 0.02, 13.52], [0.92, 7.72, 13.52], [2.78, 3.17, 13.52], [0.91, 0.64, 13.52], [2.7, 8.34, 13.52], [0.92, 5.83, 13.52], [5.48, 10.27, 15.1], [3.65, 7.72, 15.1], [0.01, 5.16, 15.1], [3.65, 2.59, 15.1], [0.04, 8.31, 15.1], [3.65, 5.77, 15.1], [5.44, 3.21, 15.1], [3.66, 0.69, 15.1], [2.74, 5.14, 16.68], [0.91, 2.58, 16.68], [2.75, 0.02, 16.68], [0.92, 7.72, 16.68], [2.78, 3.17, 16.68], [0.91, 0.64, 16.68], [2.7, 8.34, 16.68], [0.92, 5.83, 16.68], [5.48, 10.27, 18.26], [3.65, 7.72, 18.26], [0.01, 5.16, 18.26], [3.65, 2.59, 18.26], [0.04, 8.31, 18.26], [3.65, 5.77, 18.26], [5.44, 3.21, 18.26], [3.66, 0.69, 18.26], [2.74, 5.14, 19.84], [0.92, 2.58, 19.83], [2.75, 0.02, 19.84], [0.92, 7.72, 19.83], [2.77, 3.18, 19.83], [0.92, 0.64, 19.83], [2.71, 8.35, 19.83], [0.92, 5.82, 19.83], [5.48, 0.0, 21.41], [3.65, 7.72, 21.41], [0.01, 5.16, 21.41], [3.65, 2.59, 21.41], [0.04, 8.32, 21.4], [3.65, 5.78, 21.42], [5.44, 3.21, 21.41], [3.66, 0.69, 21.42], [2.74, 5.14, 23.0], [0.91, 2.59, 22.99], [2.75, 0.03, 23.0], [0.92, 7.73, 22.98], [2.78, 3.18, 22.98], [0.91, 0.64, 22.98], [2.71, 8.35, 22.98], [0.92, 5.83, 22.99], [0.0, 0.02, 24.57], [3.65, 7.73, 24.55], [0.01, 5.16, 24.56], [3.65, 2.6, 24.55], [0.04, 8.33, 24.55], [3.64, 5.77, 24.6], [5.45, 3.2, 24.59], [3.64, 0.69, 24.6], [3.83, 7.62, 43.08], [5.3, 5.05, 43.08], [3.62, 5.8, 43.26], [0.03, 3.24, 43.26], [2.71, 5.17, 41.78], [0.94, 7.74, 41.78], [2.7, 3.27, 41.75], [0.96, 5.84, 41.75], [3.65, 7.73, 40.15], [0.0, 5.17, 40.15], [3.61, 5.76, 40.18], [0.05, 3.19, 40.18], [2.73, 5.16, 38.61], [0.92, 7.74, 38.61], [2.7, 3.26, 38.61], [0.96, 5.83, 38.61], [3.65, 7.73, 37.05], [0.01, 5.17, 37.05], [3.62, 5.76, 37.05], [0.03, 3.2, 37.05], [2.74, 5.16, 35.49], [0.92, 7.74, 35.49], [2.7, 3.26, 35.49], [0.97, 5.84, 35.49], [3.65, 7.73, 33.92], [0.01, 5.17, 33.92], [3.62, 5.76, 33.92], [0.03, 3.2, 33.92], [2.74, 5.16, 32.36], [0.92, 7.74, 32.36], [2.7, 3.26, 32.36], [0.97, 5.84, 32.36], [3.65, 7.73, 30.79], [0.01, 5.17, 30.8], [3.63, 5.76, 30.8], [0.04, 3.2, 30.79], [2.74, 5.17, 29.24], [0.93, 7.74, 29.23], [2.7, 3.26, 29.23], [0.97, 5.83, 29.24], [3.65, 7.73, 27.67], [0.01, 5.16, 27.68], [3.63, 5.76, 27.68], [0.04, 3.19, 27.68], [2.74, 5.15, 26.12], [0.93, 7.73, 26.11], [2.71, 3.25, 26.07], [0.97, 5.83, 26.12], [3.83, 2.48, 43.08], [5.3, 10.18, 43.08], [3.62, 0.67, 43.26], [0.03, 8.37, 43.26], [2.71, 0.03, 41.78], [0.94, 2.6, 41.78], [2.7, 8.41, 41.75], [0.96, 0.7, 41.75], [3.65, 2.6, 40.15], [0.0, 0.03, 40.15], [3.61, 0.62, 40.18], [0.05, 8.33, 40.18], [2.73, 0.03, 38.61], [0.92, 2.6, 38.61], [2.7, 8.4, 38.61], [0.96, 0.7, 38.61], [3.65, 2.59, 37.05], [0.01, 0.04, 37.05], [3.62, 0.62, 37.05], [0.03, 8.34, 37.05], [2.74, 0.03, 35.49], [0.92, 2.6, 35.49], [2.7, 8.39, 35.49], [0.97, 0.7, 35.49], [3.65, 2.59, 33.92], [0.01, 0.04, 33.92], [3.62, 0.62, 33.92], [0.03, 8.34, 33.92], [2.74, 0.03, 32.36], [0.92, 2.6, 32.36], [2.7, 8.39, 32.36], [0.97, 0.7, 32.36], [3.65, 2.59, 30.79], [0.01, 0.03, 30.8], [3.63, 0.62, 30.8], [0.04, 8.33, 30.79], [2.74, 0.03, 29.24], [0.93, 2.6, 29.23], [2.7, 8.4, 29.23], [0.97, 0.7, 29.24], [3.65, 2.6, 27.66], [0.01, 0.03, 27.68], [3.63, 0.63, 27.68], [0.04, 8.33, 27.67], [2.74, 0.04, 26.12], [0.93, 2.6, 26.11], [2.7, 8.41, 26.11], [0.97, 0.7, 26.12]], "largest_force_eV_per_A": 0.026}, "run_times": ["structure search with the learned potential PET-MAD and D3 (192 atoms): 419 s on 16 vCPUs (AMD EPYC).", "r²SCAN+rVV10 potentials and edges of a bulk crystal in our DFT code, 2 runs (8 atoms): 5 to 8 s each on 16 vCPUs (AMD EPYC, Intel Xeon).", "HSE06 band edges of a bulk crystal in our DFT code, 2 runs (8 atoms): 7 to 14 s each on 16 vCPUs (AMD EPYC, Intel Xeon).", "r²SCAN+rVV10 relaxation of a slab in our DFT code, 5 runs (96 to 192 atoms): 69 to 277 s each on 16 vCPUs (AMD EPYC).", "r²SCAN+rVV10 single point of a slab in our DFT code, 5 runs (96 to 192 atoms): 29 to 163 s each on 16 vCPUs (AMD EPYC, Intel Xeon)."]}